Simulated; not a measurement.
{"formula": "YZrIr", "space_group": "Pnma", "property": "Bader charges", "method": {"name": "r²SCAN, with Bader's analysis of the density", "program": "our DFT code", "known_error": "In our tests on over 100 crystals, our DFT code's and VASP's mean charges of an element differed by 0.01 e in the median, and by about 0.3 e at most, in perchlorates, where our DFT code's match a calculation with all the electrons."}, "notes": ["A Bader charge is not an oxidation state: in a salt it's usually smaller, and in an alloy it also counts how the atoms share the space.", "Our own script averages the atoms' charges, and gives any maximum of the density on a bond between two like atoms of a non-metal or metalloid to those atoms.", "Electrons between the atoms, as in an electride, count as an atom's unless the density has a maximum there.", "The values leave out spin–orbit coupling."], "values": {"mean_charges_e": {"Y": 1.58, "Zr": 1.33, "Ir": -2.91}, "mean_basin_volumes_Å3": {"Y": 16.3, "Zr": 16.1, "Ir": 34.7}}, "structure": {"cell": {"a": 7.062, "b": 4.589, "c": 8.288}, "sites": [["Y", "4c", 0.0133, 0.25, 0.1772], ["Zr", "4c", 0.1422, 0.25, 0.5769], ["Ir", "4c", 0.2706, 0.25, 0.9114]], "relaxed_in": "r²SCAN", "starting_structure": "a guess, made by putting other elements into another crystal's structure, and relaxing or resizing it with learned potentials"}, "ground_state": {"method": "r²SCAN", "program": "our DFT code", "energy_above_hull_meV_per_atom": 0, "magnetic_order": "none"}, "run_times": {"this_property": ["Our DFT code, r²SCAN single point with Bader charges (12 atoms, 320 k-points): 46 s on 4 vCPUs (AMD EPYC)."]}}